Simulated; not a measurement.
{"material": "amorphous Si₇₁Sr₂₉ oxide", "family": "silicate, aluminate and oxynitride glasses", "design": {"Al": 0, "Mg": 0, "Sr": 29, "La": 0, "Y": 0, "Sc": 0, "Ta": 0, "Ti": 0, "nitrogen": 0}, "nominal_atomic_percent": {"Si": 26.2, "Sr": 10.7, "O": 63.1}, "method": "One small cell of this glass, which a learned potential quenched from the melt. r²SCAN in the DFT code relaxed the atoms without spin, in a cell whose volume the potential had set, and HSE06 was run on the result. A gap lies between a cell's highest filled and lowest empty levels at Γ, so tail and defect states count. The formation energy is from the elements' crystals and O₂ and N₂ molecules, with no correction. The quench is many orders of magnitude faster than any real melt's, and the glass has no hydrogen or pores, so a deposited film may be denser or lighter. This composition may crystallise or unmix when it is really melted.", "check_against_measurements": "None of these values has been checked against measurements.", "atoms_in_the_cell": {"O": 50, "Si": 21, "Sr": 8}, "shows_crystalline_order": false, "formation_energy_ev_per_atom": -3.027, "r2scan_gap_ev": 4.552, "hse06_gap_ev": 5.628, "relaxation": {"converged": true, "steps": 7, "energy_change_ev": -0.126, "largest_force_left_ev_per_angstrom": 0.052}, "structure_from_the_learned_potential": {"cubic_cell_side_angstrom": 10.578, "positions_angstrom": {"O": [[4.297, 7.474, 6.459], [8.261, 9.174, 9.141], [0.108, 6.538, 9.139], [10.486, 4.718, 5.492], [9.25, 5.576, 2.219], [1.321, 10.261, 6.345], [5.143, 5.189, 10.163], [7.514, 7.549, 2.898], [4.021, 9.031, 3.18], [5.893, 2.833, 1.265], [3.073, 2.921, 8.701], [0.905, 4.971, 1.927], [6.291, 2.739, 7.577], [0.295, 0.436, 2.68], [1.938, 3.194, 6.31], [8.568, 6.401, 4.96], [2.189, 4.801, 4.192], [8.971, 8.95, 4.743], [6.751, 5.237, 1.94], [4.016, 1.116, 10.224], [2.656, 6.8, 2.462], [8.736, 4.984, 8.158], [2.659, 1.863, 2.302], [8.216, 1.305, 9.698], [6.186, 7.677, 9.564], [0.557, 6.798, 4.056], [4.762, 7.386, 1.165], [1.817, 0.676, 8.684], [4.318, 0.801, 7.557], [0.793, 4.182, 8.434], [9.691, 4.436, 10.484], [3.764, 7.179, 9.163], [8.138, 7.21, 0.457], [0.743, 2.563, 4.083], [8.454, 3.266, 1.861], [3.141, 5.199, 7.463], [4.785, 6.623, 3.905], [6.97, 0.156, 7.573], [0.429, 9.021, 8.592], [1.996, 7.483, 7.324], [8.187, 1.813, 5.224], [6.525, 8.043, 5.3], [0.201, 2.719, 1.489], [9.726, 0.409, 7.726], [5.651, 1.171, 5.442], [6.111, 5.663, 6.193], [6.555, 3.224, 3.819], [10.191, 7.168, 6.674], [6.93, 9.676, 0.771], [6.915, 0.686, 3.101]], "Si": [[7.92, 6.385, 1.859], [4.954, 6.763, 10.231], [7.91, 7.877, 4.408], [0.542, 7.56, 7.976], [6.86, 1.635, 4.362], [2.222, 3.899, 7.745], [5.398, 6.817, 5.389], [1.212, 3.792, 5.0], [3.391, 6.777, 7.65], [1.088, 1.827, 2.571], [5.866, 1.291, 7.094], [10.093, 5.007, 9.031], [1.542, 5.861, 3.101], [6.881, 3.617, 2.247], [10.17, 6.332, 5.258], [9.967, 4.205, 1.516], [7.354, 8.518, 10.39], [4.103, 7.516, 2.682], [3.331, 1.281, 8.817], [8.297, 0.19, 8.569], [0.721, 10.426, 7.814]], "Sr": [[3.553, 9.876, 5.455], [3.596, 3.424, 0.663], [7.67, 7.186, 7.541], [10.039, 0.377, 4.962], [7.082, 3.563, 9.692], [4.953, 0.218, 1.672], [8.716, 0.746, 1.434], [7.808, 4.026, 6.045]]}}, "structure_relaxed_by_dft": {"cubic_cell_side_angstrom": 10.578, "positions_angstrom": {"O": [[4.232, 7.457, 6.395], [8.298, 9.124, 9.143], [0.021, 6.562, 9.142], [10.462, 4.782, 5.505], [9.25, 5.572, 2.229], [1.389, 10.266, 6.344], [5.158, 5.207, 10.146], [7.531, 7.575, 2.873], [4.067, 9.042, 3.168], [5.902, 2.819, 1.288], [3.071, 2.896, 8.67], [0.911, 4.998, 1.921], [6.314, 2.702, 7.578], [0.325, 0.47, 2.733], [1.903, 3.233, 6.299], [8.512, 6.426, 4.976], [2.147, 4.89, 4.206], [8.867, 9.007, 4.79], [6.741, 5.224, 1.999], [4.053, 1.167, 10.236], [2.598, 6.885, 2.477], [8.727, 4.957, 8.155], [2.673, 1.915, 2.373], [8.251, 1.255, 9.698], [6.162, 7.708, 9.543], [0.485, 6.854, 4.043], [4.707, 7.38, 1.135], [1.864, 0.637, 8.717], [4.363, 0.764, 7.589], [0.826, 4.247, 8.441], [9.699, 4.435, 10.479], [3.757, 7.195, 9.114], [8.08, 7.147, 0.444], [0.691, 2.635, 4.089], [8.459, 3.261, 1.865], [3.243, 5.146, 7.493], [4.767, 6.586, 3.847], [7.034, 0.135, 7.559], [0.535, 8.991, 8.591], [1.929, 7.302, 7.267], [8.201, 1.803, 5.269], [6.452, 8.038, 5.257], [0.22, 2.728, 1.492], [9.784, 0.349, 7.736], [5.677, 1.115, 5.449], [6.066, 5.658, 6.175], [6.58, 3.189, 3.841], [10.122, 7.234, 6.673], [6.961, 9.645, 0.779], [6.95, 0.662, 3.116]], "Si": [[7.907, 6.365, 1.872], [4.938, 6.77, 10.198], [7.858, 7.902, 4.404], [0.518, 7.532, 7.966], [6.896, 1.6, 4.379], [2.241, 3.905, 7.735], [5.353, 6.792, 5.346], [1.183, 3.859, 4.994], [3.38, 6.742, 7.615], [1.097, 1.865, 2.6], [5.908, 1.254, 7.1], [10.08, 5.015, 9.029], [1.49, 5.927, 3.101], [6.892, 3.603, 2.274], [10.118, 6.384, 5.26], [9.973, 4.199, 1.519], [7.359, 8.494, 10.387], [4.083, 7.532, 2.661], [3.366, 1.274, 8.831], [8.341, 0.149, 8.573], [0.789, 10.399, 7.816]], "Sr": [[3.603, 9.972, 5.382], [3.599, 3.445, 0.71], [7.619, 7.188, 7.514], [10.065, 0.374, 4.987], [7.083, 3.495, 9.709], [5.0, 0.247, 1.664], [8.782, 0.71, 1.453], [7.798, 4.014, 6.031]]}}, "run_times": ["a learned potential's quench at 7 K/ps in LAMMPS, 4 melts to a run, 4 runs (401 atoms): 3,422 to 3,602 s each on 4 vCPUs (AMD EPYC).", "a learned potential's quench of 6 small cells in LAMMPS (81 atoms): 215 s on 4 vCPUs (AMD EPYC).", "r²SCAN relaxation, 6 runs (79 to 81 atoms): 29 to 69 s each on 16 vCPUs (AMD EPYC, Intel Xeon).", "r²SCAN single point, 6 runs (79 to 81 atoms): 6 to 8 s each on 16 vCPUs (AMD EPYC, Intel Xeon).", "HSE06 single point, 6 runs (79 to 81 atoms): 11 to 37 s each on 16 vCPUs (AMD EPYC, Intel Xeon)."]}